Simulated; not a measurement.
{"formula": "Ba3PuSe7", "space_group": "Imm2", "property": "Bader charges", "method": {"name": "r²SCAN+rVV10, with Bader's analysis of the density", "program": "our DFT code", "known_error": "In our tests on over 100 crystals, our DFT code's and VASP's mean charges of an element differed by 0.01 e in the median, and by about 0.3 e at most, in perchlorates, where our DFT code's match a calculation with all the electrons."}, "notes": ["Sites are numbered by element in the order of the structure's list, and are given only where an element's atoms differ by 0.05 e or more.", "A Bader charge is not an oxidation state: in a salt it's usually smaller, and in an alloy it also counts how the atoms share the space.", "Our own script averages the atoms' charges, and gives any maximum of the density on a bond between two like atoms of a non-metal or metalloid to those atoms.", "The values leave out spin–orbit coupling.", "The remaining notes are on the crystal's structure and ground state.", "A partly filled 5f shell has several states in r²SCAN, and a calculation can end in one that is up to 0.1 eV per atom above the lowest, with another gap and another ranking of the magnetic orders.", "r²SCAN puts the filled 5f levels of plutonium too high and the empty ones too low, so the real gap may be much wider than r²SCAN's.", "r²SCAN+rVV10 can choose the wrong magnetic order, or give one to a crystal that really has none."], "caution": "The crystal's structure or ground state is in some doubt; see the notes after the results.", "structure": {"cell": {"a": 5.758, "b": 12.382, "c": 9.454}, "sites": [["Ba", "2a", 0, 0, 0], ["Ba", "4d", 0, 0.2592, 0.29], ["Pu", "2b", 0, 0.5, 0.9099], ["Se", "2a", 0, 0, 0.3566], ["Se", "4c", 0.294, 0, 0.6956], ["Se", "4d", 0, 0.2687, 0.9455], ["Se", "4d", 0, 0.4041, 0.618]], "relaxed_in": "r²SCAN+rVV10", "starting_structure": "a guess, made by putting other elements into another crystal's structure, and relaxing or resizing it with learned potentials"}, "values": {"mean_charges_e": {"Ba": 1.44, "Pu": 1.84, "Se": -0.88}, "charges_of_unlike_sites_e": {"Se1": -1.15, "Se2": -0.63, "Se3": -1.22, "Se4": -0.65}, "mean_basin_volumes_Å3": {"Ba": 27.1, "Pu": 19.5, "Se": 33.6}}, "ground_state": {"method": "r²SCAN+rVV10", "program": "our DFT code", "energy_above_hull_meV_per_atom": 7, "magnetic_order": "ferromagnetic", "kind_of_order_is_decided_in_this_method": false}, "notes_on_the_results": {"notes": ["The remaining notes are on the crystal's structure and ground state.", "The ground state's moments on plutonium are the spins alone, without the orbital moments that spin–orbit coupling brings. The real moments on plutonium, and their order, may be quite different, or they may vanish.", "The magnetic order is undecided, since an order that lay near or below parallel spins in rougher runs has no final run on this structure.", "A distortion to a lower symmetry strains the crystal by up to 0.5% and shifts atoms by up to 0.06 Å, which is averaged out in the structure that is given."]}, "run_times": {"this_property": ["Our DFT code, r²SCAN+rVV10 single point with Bader charges (22 atoms, 72 k-points, spin-polarised): 5.9 min on 16 vCPUs (Intel Xeon)."]}}